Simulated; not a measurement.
{"film": "amorphous In–Ga–Zn oxide (In:Ga:Zn = 2:2:1)", "defect": "one added F", "series": "Added F atoms in amorphous In–Ga–Zn oxide (In:Ga:Zn = 2:2:1), from site to site", "method": "Plane-wave PAW DFT in our DFT code, at the one k-point (¼, ¼, ¼) and at the film's own fixed lattice. r²SCAN found the structures, with the middle of a smooth cutoff at 330 eV in the searches and then at 540 eV. HSE06, DD-PBE0 and HISS are single points at those structures, at 510 eV. DD-PBE0 has 1/ε∞ = 0.278 of exact exchange, by the film's calculated ε∞, and HISS is a double range-separated hybrid. An even number of electrons was relaxed without spin, and then tested for a lower magnetic state in r²SCAN, but not in the hybrids. \"HSE06, relaxed\" is no single point, but has each structure converged again in HSE06. At each charge DFT relaxed starting structures about the site. Where a first round of those gave a form of the wanted sort, with an even number of electrons, a learned potential proposed more. The lowest form of that sort was taken, which needn't be the lowest in the cell. Where hops were searched, it then settled, step by step, into any lower minimum that it reaches with its charge kept, either over less than 0.2 eV or, if that minimum is no hop away, by a way no higher than its lowest hop. The film wasn't annealed about it. Only the ion F⁻ was searched, between the film's atoms or in the place of an O that it pushes out. The first starts lay within about 3.5 Å of the chosen O, and were followed wherever they relaxed to. A hop moves the defect by over 1.5 Å, or changes which anions are bonded to each other. It keeps its charge all the way, and in r²SCAN has a barrier back of at least 0.15 eV. Ways on which the charge leaves for a band weren't aimed at, and don't count. A move of under 2.5 Å counts only if the ion both loses a metal and gains one. Changing places with an O was hardly searched. A hop may only cross the void that it's in, and leaving that can take several times as much, so the lowest doesn't show how mobile it is. A hop's barrier is r²SCAN's highest saddle over the start, with no zero-point energy or correction for images. Where it has several, those within 0.1 eV of that one were tested too, and some lower ones, as where its prefactor is large. Its rate adds the waiting time over any of them that lengthens the wait by a quarter or more in some method. An untested one may still be the slowest. A rate is along that one way, and counts no time in any minimum but the start. A hop's end may fall further. A single hop may be undone, so these aren't the activation energies of diffusion. Climbing-image nudged elastic bands (NEBs) ran towards the likeliest neighbouring minima. A saddle was sought at each hump, and any that converged was relaxed down both sides, until saddles, or NEBs with no hump, joined the two ends, or a few rounds had run. The lowest hops found are given, with each sort of end in turn. Rates are from harmonic transition-state theory with quantum modes and no thermal expansion, times Skodje and Truhlar's tunnelling factor for a parabolic barrier. A prefactor is one saddle's rate divided by exp(−barrier/kT), so it includes the zero-point energy, which the barrier leaves out. Every method's rate has r²SCAN's prefactor, in which any other mode within 15 cm⁻¹ of zero counts as 15. The modes are the whole cell's, at the lower cutoff. Structures and charges are r²SCAN's. A way that was still unjoined after a few rounds of NEBs was dropped, unless those put it under every joined hop, in which case more were run. In, Ga and Zn count as bonded to O, F or N within 2.65, 2.35 and 2.5 Å, and to Cl within 0.35 more. Two anions are bonded within 2.1 Å, or 2.3 with Cl. A metal's count of O leaves out an added O₂. Its bond to O is broken or made if it passes that length by 0.15 Å on both sides.", "film's_making": "The film is modelled by 8 cubic, periodic and stoichiometric cells of 168 atoms, with no surface and no hydrogen of their own. A learned potential cooled each from a melt, at 10 K/ps from 1,900 to 700 K, at no pressure. r²SCAN relaxed the cells to zero pressure, though a cube keeps a shear stress of about 1 GPa, and aged them: it put a vacancy (neutral, and +2) or a proton at each O, or a hydride beside each metal atom, relaxed, undid that and relaxed again, and kept any form that was over 0.04 eV lower with no O–O or metal–metal bond. A wider search can still find lower ones. A sputtered or ALD film isn't made so, and its structure may differ.", "known_errors": "At 14 sites of seven such defects in two compositions, r²SCAN's search was repeated with about twice the starts and paths. Two, of F and Cl in an O's place, found lower starts and hadn't ended. Of the others' 14 lowest barriers, eight stayed within 0.05 eV, and six fell, by 3 to 23%, so a lower hop is often missed. Converged again in cells four times as large, in r²SCAN at the lower cutoff, 13 barriers moved by 0.06 eV (root mean square; 4% of their mean), and one of them by about 20%. Another, which moves 26 atoms, didn't converge there. At the same structures, 94 r²SCAN barriers, none of them O₂'s, differed in VASP by 0.05 eV (root mean square; 4% of their mean), and the oxide ion's by 9%. Against the RPA at the same structures, 131 barriers of F, Cl, N₂ and the oxide ion differed by 8% in r²SCAN, 4% in HSE06, 5% in DD-PBE0 and 14% in HISS (root mean squares, over their mean of 1.3 eV). These defects' prefactors weren't tested, and nor was the harmonic approximation.", "lab_check": "We know of no measured barrier or rate that is surely this defect's, so these values are unchecked.", "cell": {"atoms": "In28 Ga28 Zn14 O98", "side_Å": 12.9, "film's_density_g/cm³": 5.88}, "site": "cell 2, site 91, an O that was chosen at random, apart from its cell's others", "charges": [{"charge": "−1", "start": {"it_is": "a fluoride ion", "its_anions": [{"atom": "F", "its_metals_(and_how_many_O_each_has)": "Zn at 2.00 Å (3 O), In at 2.23 Å (4 O), In at 2.30 Å (5 O)", "Bader_charge_e": -0.8}]}, "search": "21 relaxations at neighbouring places, 37 NEBs and 22 saddles, some of which may be the same", "hops": [{"hop": "F moves to another place", "its_move_Å": 2.64, "its_metals": {"kept": "Zn", "lost": "In2", "gained": "Zn"}, "saddles_on_the_way": 3, "at_the_highest": "a rearrangement on the way", "film's_change": {"furthest_move": "F by 2.64 Å", "move_over_0.5_Å": "1 F, 10 O, 3 Zn, 2 In and 1 Ga", "bonds_broken": "3 In–O, 1 Ga–O and 5 Zn–O", "bonds_made": "5 In–O, 2 Ga–O and 4 Zn–O"}, "saddle": {"its_unstable_mode_moves_most": "Zn", "its_anions": [{"atom": "F", "its_metals_(and_how_many_O_each_has)": "Zn at 1.90 Å (4 O), Zn at 1.93 Å (3 O)", "Bader_charge_e": -0.77}], "moving_O's_metals": "Ga at 1.83 Å (5 O), Ga at 1.84 Å (4 O), In at 2.28 Å (7 O)", "imaginary_wavenumber_cm⁻¹": 52}, "end": {"it_is": "a fluoride ion", "its_anions": [{"atom": "F", "its_metals_(and_how_many_O_each_has)": "Zn at 1.92 Å (3 O), Zn at 1.93 Å (4 O)", "Bader_charge_e": -0.77}]}, "end_over_the_start_eV": {"r²SCAN": 0.65, "HSE06": 0.82, "DD-PBE0": 0.85, "HISS": 1.03, "HSE06, relaxed": 0.84}, "barrier_eV": {"r²SCAN": 1.26, "HSE06": 1.33, "DD-PBE0": 1.34, "HSE06, relaxed": 1.33}, "barrier's_range_across_methods": {"eV": 0.18, "percent_of_their_mean": 13}, "zero-point_change_eV": 0.0, "other_saddles_that_slow_it": [{"over_r²SCAN's_highest_eV": {"r²SCAN": -0.02, "HSE06": 0.08, "DD-PBE0": 0.1, "HISS": 0.23}, "imaginary_wavenumber_cm⁻¹": 67, "zero-point_change_eV": -0.06, "prefactor_THz": {"100 °C": 220.0, "250 °C": 180.0, "400 °C": 160.0}}], "rates": {"100 °C": {"prefactor_THz": 6.5, "log10_of_the_rate_per_second": {"r²SCAN": -4.2, "HSE06": -5.2, "DD-PBE0": -5.6, "HISS": -8.2, "HSE06, relaxed": -5.3}, "range_in_decades": 4.0}, "250 °C": {"prefactor_THz": 6.9, "log10_of_the_rate_per_second": {"r²SCAN": 0.7, "HSE06": 0.0, "DD-PBE0": -0.2, "HISS": -1.9, "HSE06, relaxed": 0.0}, "range_in_decades": 2.6}, "400 °C": {"prefactor_THz": 7.1, "log10_of_the_rate_per_second": {"r²SCAN": 3.4, "HSE06": 2.8, "DD-PBE0": 2.7, "HISS": 1.6, "HSE06, relaxed": 2.8}, "range_in_decades": 1.9}}, "notes": ["Its rates count the other saddle given too, while the barrier and the prefactor beside them are those of r²SCAN's highest alone. A height over it is from single points at both saddles, as the search left them, with spin tested only at a narrow gap. Relaxed HSE06 takes HSE06's.", "Much of the cell rearranges on the way, so its barrier and prefactor may depend strongly on the cell's size."]}, {"hop": "F moves to another place", "its_move_Å": 4.39, "its_metals": {"kept": "none", "lost": "In2Zn", "gained": "InGaZn"}, "saddles_on_the_way": 1, "film's_change": {"furthest_move": "F by 4.39 Å", "move_over_0.5_Å": "1 F, 2 O and 1 Ga", "bonds_broken": "1 In–O and 1 Zn–O", "bonds_made": "1 Ga–O"}, "saddle": {"its_unstable_mode_moves_most": "F", "its_anions": [{"atom": "F", "its_metals_(and_how_many_O_each_has)": "Ga at 2.01 Å (4 O)", "Bader_charge_e": -0.82}], "atoms_within_3.5_Å_of_the_moving_F_xyz": "F 0.00 0.00 0.00; Ga -1.82 -0.78 -0.33; O -2.23 1.08 -0.45; Zn -0.96 2.30 0.55; O 2.00 -0.63 -1.54; O -0.84 -2.25 -1.10; Zn 2.55 -0.67 0.32; O -1.80 -1.36 1.42; Ga 0.50 -1.52 -2.16; Zn -1.33 1.16 -2.16; In 0.15 -2.13 1.79; O 0.26 -0.19 2.79; O -0.28 -0.06 -3.02; Ga -1.67 0.09 2.69; O 2.96 1.02 1.15; O 2.17 -2.14 1.48", "imaginary_wavenumber_cm⁻¹": 95}, "end": {"it_is": "a fluoride ion", "its_anions": [{"atom": "F", "its_metals_(and_how_many_O_each_has)": "Zn at 2.17 Å (4 O), In at 2.19 Å (5 O), Ga at 2.23 Å (4 O)", "Bader_charge_e": -0.81}]}, "end_over_the_start_eV": {"r²SCAN": 1.92, "HSE06": 1.96, "DD-PBE0": 1.99, "HISS": 2.1, "HSE06, relaxed": 1.98}, "barrier_eV": {"r²SCAN": 2.14, "HSE06": 2.19, "DD-PBE0": 2.23, "HISS": 2.38, "HSE06, relaxed": 2.21}, "barrier's_range_across_methods": {"eV": 0.24, "percent_of_their_mean": 11}, "zero-point_change_eV": -0.02, "rates": {"100 °C": {"prefactor_THz": 170.0, "log10_of_the_rate_per_second": {"r²SCAN": -14.6, "HSE06": -15.4, "DD-PBE0": -15.9, "HISS": -17.9, "HSE06, relaxed": -15.6}, "range_in_decades": 3.3}, "250 °C": {"prefactor_THz": 160.0, "log10_of_the_rate_per_second": {"r²SCAN": -6.4, "HSE06": -6.9, "DD-PBE0": -7.3, "HISS": -8.7, "HSE06, relaxed": -7.1}, "range_in_decades": 2.3}, "400 °C": {"prefactor_THz": 160.0, "log10_of_the_rate_per_second": {"r²SCAN": -1.8, "HSE06": -2.2, "DD-PBE0": -2.5, "HISS": -3.6, "HSE06, relaxed": -2.3}, "range_in_decades": 1.8}}}], "barriers_of_the_other_hops_that_were_found,_in_r²SCAN_at_the_lower_cutoff_eV": [2.16, 2.36, 2.67]}], "note_on_the_runs": "A run of rough relaxations has up to four, with the time of all and the steps of the longest.", "run_times": ["rough r²SCAN relaxations of a search, in our DFT code, 6 runs (169 atoms): 370 to 1,194 s each on 4 vCPUs (AMD EPYC, Intel Xeon).", "rough r²SCAN bands, with their saddles and descents, in our DFT code, 37 runs (169 atoms): 204 to 5,759 s each on 4 vCPUs (AMD EPYC, AMD EPYC 9755, Intel Xeon).", "r²SCAN saddle search and single point, in our DFT code, 2 runs (169 atoms): 300 to 308 s each on 8 vCPUs (AMD EPYC 9755).", "single points in HSE06, DD-PBE0, HISS, with the search for lower states, in our DFT code, 4 runs (169 atoms): 39 to 48 s each on one H100.", "HSE06 saddle search and single point, in our DFT code, 2 runs (169 atoms): 28 to 41 s each on one H100.", "r²SCAN relaxation and single point, in our DFT code, 2 runs (169 atoms): 229 to 333 s each on 8 vCPUs (AMD EPYC 9755, Intel Xeon).", "HSE06 relaxation and single point, in our DFT code, 2 runs (169 atoms): 32 to 34 s each on one H100.", "the whole cell's rough r²SCAN force constants, by finite differences, in our DFT code, 4 runs (169 atoms): 199 to 230 s each on one H100.", "single points in r²SCAN, HSE06, DD-PBE0, HISS, with the search for lower states, in our DFT code, 2 runs (169 atoms): 43 to 52 s each on one H100."]}